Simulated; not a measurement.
{"material": "Im-3m Mo(100) on P6₃mc GaN(10-10)", "family": "metals on semiconductors and insulators", "design": {"substrate": "GaN", "film": "Mo", "fit": 1}, "method": "One abrupt interface between two stoichiometric slabs in vacuum, at 0 K, with the film strained to the substrate. Indices are on the axes of each space group's standard setting. Each crystal was relaxed beforehand in r²SCAN+rVV10 in VASP. The learned potential PET-MAD ranked its faces and endings, and with D3 chose the arrangement, and but for magnetic metals and some other magnets set the film's thinning and inner displacements and each slab's far face, which DFT holds as they are. r²SCAN+rVV10 in our DFT code (PAW, 480 eV, dipole correction) relaxed up to 6 Å on each side of the interface, and the same atoms of each slab alone, for up to three pairs of endings. The values are those of the pair with the highest work of separation less the cost of its two cuts, which is the potential's less what the bare slabs gain in DFT. Band edges are those of the unstrained bulk crystals in HSE06, plus any spin–orbit shift from r²SCAN in VASP, lined up by the atoms' potentials in each slab's middle, and followed to the interface along any field there.", "check_against_measurements": {"summary": "The barriers were compared with published measurements on 249 pairs, whatever face was measured and with a pair's two barriers related by its measured gap, and were 0.45 eV off for electrons and 0.53 for holes (root mean square), with the largest misses on wide gaps. Their differences between two substrates under one metal beat predicting none, though for electrons only narrowly without the gaps of over 5 eV, but those between two metals on one substrate didn't: they were 0.44 eV off against 0.38, though 70% of those measured at 0.2 eV or more had the right sign. The works were compared with those of 62 pairs, mostly from liquid drops on ceramics or glass and then raised by 28% (the median by which the solid metals' calculated surface energies exceed their liquids' measured surface tensions), and were 0.76 J/m² too high on average, most of all on nitrides, SiC and diamond, and their differences were worse than predicting none (1.04 against 0.54 J/m²). The dipole is unchecked. Where two metals' barriers were calculated to differ by 0.65 eV or more, the measured difference was typically a third of that, so a ranking of metals is the calculation's, and may not hold in real contacts. The 25 electron barriers that were calculated at 0.6 eV or less, with 1.5 eV or more for holes, were 0.5 eV too low on average. About a fifth of the library was added after this comparison: most of its magnets, ordered alloys and semimetals, every crystal of over 24 atoms, and those with Pr, Nd or a noble gas. Eleven electron barriers with those metals, seven of them Cr's, were then 0.77 eV off, or 0.43 without Cr on BN, which was 2.2 eV too low. Three more were stopped unfinished.", "properties": {"electron barrier": {"bar": "missed, with an error in a change of substrate of 0.63 eV, against a bar of 0.40 and 1.31 for predicting no change", "least_change_taken_as_resolved": "0.65 eV"}, "hole barrier": {"bar": "missed, with an error in a change of substrate of 0.80 eV, against a bar of 0.40 and 1.71 for predicting no change", "least_change_taken_as_resolved": "0.8 eV"}}, "failed": {"a barrier's change between two metals on one substrate": "an error of 0.44 eV, against a bar of 0.40 and 0.38 for predicting no change", "work of separation": "an error in a change of 1.04 J/m², against a bar of 0.45 and 0.54 for predicting no change"}}, "known_limit": "Against measurements of liquid metals on crystals with a gap, this method's works of separation did worse than predicting no change. They are those of ideal, clean faces, and can be many times the measured ones, above all on diamond, SiC and nitrides.", "warnings": ["Nothing tests how far the two crystals would react in time, or whether this interface could be grown. Other faces, endings or oxygen contents can give very different values."], "substrate": {"formula": "GaN", "space_group": "P6_3mc", "lattice_lengths_A": [3.182, 3.182, 5.183], "face": "(10-10)", "cells_in_the_ending": 1, "outer_planes_before_relaxing": "GaN, GaN at 0.9 Å, GaN at 2.8 Å", "on_the_relaxed_bare_face": "each element's outermost atom lies at a depth of 0.0 Å for N and 0.2 Å for Ga", "hse06_gap_eV": 3.2, "r2scan_rvv10_gap_without_spin_orbit_coupling_eV": 2.32, "spin_orbit_coupling_included": true, "bare_ionisation_energy_eV": 6.54, "bare_electron_affinity_eV": 3.34}, "film": {"formula": "Mo", "space_group": "Im-3m", "lattice_lengths_A": [3.149, 3.149, 3.149], "face": "(100)", "cells_in_the_ending": 1, "outer_planes_before_relaxing": "Mo, Mo at 1.6 Å", "note": "The lattice lengths are the unstrained crystal's, and the bare levels the strained film's.", "bare_work_function_eV": 3.89}, "fit": "5 cells of Mo(100) on 3 of GaN(10-10), with [001] along [1-210], in 49.5 Å² and 124 atoms; the film is strained by +1.1% and −1.2% in the plane and +0.1% along its normal", "values": {"electron_barrier_eV": 1.16, "hole_barrier_eV": 2.04, "work_of_separation_J_per_m2": 2.98, "shortest_distance_across_A": 2.08, "interface_dipole_eV": -0.61}, "standard_errors": {}, "definitions": {"electron_barrier_eV": "The substrate's conduction edge less the Fermi level.", "hole_barrier_eV": "The Fermi level less the substrate's valence edge.", "work_of_separation_J_per_m2": "The energy to part the interface into two relaxed slabs, with the film still strained.", "shortest_distance_across_A": "The shortest distance between an atom of the substrate and one of the film.", "interface_dipole_eV": "How far joining raises the film's levels against the substrate's, from where a common vacuum level puts them."}, "search": ["the learned potential PET-MAD, with D3's dispersion, relaxed 32 placings, and has a work of separation of 3.02 J/m² for this one", "GaN ends, before relaxing and in one cell of its face, in GaN, GaN at 0.9 Å, GaN at 2.8 Å"], "other_endings": [], "bonding": "shortest distance across 2.08 Å (Mo–N, the film's atom first); contacts within 1.17 times their covalent radii and 0.7 Å of both atoms' shortest: Mo–N 8.1 per nm² at 2.08–2.31 Å, Mo–Ga 10.1 per nm² at 2.44–3.10 Å", "structure": {"cell_A": [[3.182, 0.0, 0.0], [0.0, 15.548, 0.0], [0.0, 0.0, 43.2]], "symbols": "Ga N Ga N Ga N Ga N Ga N Ga N Ga N Ga N Ga N Ga N Ga N Ga N Ga N Ga N Ga N Ga N Ga N Ga N Ga N Ga N Ga N Ga N Ga N Ga N Ga N Ga N Ga N Ga N Ga N Ga N Ga N Ga N Ga N Ga N Ga N Ga N Ga N Ga N Ga N Ga N Ga N Ga N Mo Mo Mo Mo Mo Mo Mo Mo Mo Mo Mo Mo Mo Mo Mo Mo Mo Mo Mo Mo Mo Mo Mo Mo Mo Mo Mo Mo Mo Mo Mo Mo Mo Mo Mo Mo Mo Mo Mo Mo", "substrate_atoms": 84, "positions_from_the_learned_potential_A": [[3.18, 5.01, 6.77], [0.0, 3.22, 6.51], [1.59, 2.61, 7.32], [1.59, 0.66, 7.39], [1.59, 5.16, 9.29], [1.59, 3.22, 9.24], [0.0, 2.61, 10.14], [3.18, 0.65, 10.15], [3.18, 5.18, 11.99], [3.18, 3.23, 11.99], [1.59, 2.59, 12.91], [1.59, 0.64, 12.91], [1.59, 5.18, 14.75], [1.59, 3.23, 14.75], [0.0, 2.59, 15.67], [0.0, 0.64, 15.67], [3.18, 5.18, 17.5], [3.18, 3.23, 17.5], [1.59, 2.59, 18.42], [1.59, 0.64, 18.42], [1.59, 5.21, 20.26], [1.61, 3.26, 20.27], [0.02, 2.59, 21.14], [3.17, 0.66, 21.09], [3.18, 5.11, 23.02], [0.07, 3.16, 23.03], [1.69, 2.44, 23.92], [1.54, 0.49, 23.84], [3.18, 10.2, 6.77], [0.0, 8.41, 6.51], [1.59, 7.79, 7.32], [1.59, 5.84, 7.39], [1.59, 10.35, 9.29], [1.59, 8.41, 9.24], [0.0, 7.79, 10.14], [3.18, 5.83, 10.15], [3.18, 10.37, 11.99], [3.18, 8.41, 11.99], [1.59, 7.77, 12.91], [1.59, 5.82, 12.91], [1.59, 10.37, 14.75], [1.59, 8.41, 14.75], [0.0, 7.77, 15.67], [0.0, 5.82, 15.67], [3.18, 10.37, 17.5], [3.18, 8.41, 17.5], [1.59, 7.77, 18.42], [1.59, 5.82, 18.42], [1.58, 10.36, 20.26], [1.61, 8.4, 20.3], [0.02, 7.79, 21.22], [0.0, 5.82, 21.22], [3.13, 10.47, 23.06], [0.07, 8.5, 23.1], [1.7, 7.78, 24.02], [1.59, 5.81, 23.94], [3.18, 15.38, 6.77], [0.0, 13.59, 6.51], [1.59, 12.97, 7.32], [1.59, 11.02, 7.39], [1.59, 15.53, 9.29], [1.59, 13.59, 9.24], [0.0, 12.97, 10.14], [3.18, 11.01, 10.15], [3.18, 15.55, 11.99], [3.18, 13.6, 11.99], [1.59, 12.96, 12.91], [1.59, 11.0, 12.91], [1.59, 15.55, 14.75], [1.59, 13.6, 14.75], [0.0, 12.96, 15.67], [0.0, 11.0, 15.67], [3.18, 15.55, 17.5], [3.18, 13.6, 17.5], [1.59, 12.96, 18.42], [1.59, 11.0, 18.42], [1.58, 15.53, 20.21], [1.59, 13.59, 20.25], [0.0, 12.93, 21.13], [3.16, 10.99, 21.19], [3.14, 15.52, 22.85], [0.04, 13.62, 22.92], [1.66, 13.21, 23.94], [1.52, 11.22, 23.96], [2.01, 4.25, 36.69], [0.41, 5.8, 35.33], [2.0, 4.24, 33.67], [0.41, 5.8, 32.14], [1.99, 4.23, 30.58], [0.39, 5.81, 29.05], [1.98, 4.3, 27.51], [0.72, 5.73, 25.81], [2.01, 1.14, 36.69], [0.41, 2.69, 35.33], [2.0, 1.13, 33.67], [0.41, 2.69, 32.14], [2.0, 1.11, 30.52], [0.43, 2.68, 29.07], [2.0, 1.16, 27.37], [0.23, 2.94, 26.01], [2.01, 13.58, 36.69], [0.41, 15.13, 35.33], [2.0, 13.57, 33.67], [0.41, 15.13, 32.14], [2.01, 13.58, 30.45], [0.42, 15.1, 28.9], [1.98, 13.57, 27.07], [0.73, 15.42, 25.72], [2.01, 10.47, 36.69], [0.41, 12.02, 35.33], [2.0, 10.46, 33.67], [0.41, 12.02, 32.14], [2.0, 10.48, 30.54], [0.42, 12.04, 28.94], [1.98, 10.41, 27.46], [0.62, 11.64, 25.8], [2.01, 7.36, 36.69], [0.41, 8.91, 35.33], [2.0, 7.35, 33.67], [0.41, 8.91, 32.14], [2.0, 7.36, 30.55], [0.43, 8.89, 29.06], [1.99, 7.32, 27.39], [0.28, 8.79, 25.98]], "relaxed_positions_A": [[3.18, 5.01, 6.77], [0.0, 3.22, 6.51], [1.59, 2.61, 7.32], [1.59, 0.66, 7.39], [1.59, 5.16, 9.29], [1.59, 3.22, 9.24], [0.0, 2.61, 10.14], [3.18, 0.65, 10.15], [3.18, 5.18, 11.99], [3.18, 3.23, 11.99], [1.59, 2.59, 12.91], [1.59, 0.64, 12.91], [1.59, 5.18, 14.75], [1.59, 3.23, 14.75], [0.0, 2.59, 15.67], [0.0, 0.64, 15.67], [3.18, 5.18, 17.5], [3.18, 3.23, 17.5], [1.59, 2.59, 18.42], [1.59, 0.64, 18.42], [1.59, 5.2, 20.24], [1.58, 3.25, 20.23], [-0.01, 2.59, 21.1], [3.13, 0.66, 21.25], [3.19, 5.22, 22.94], [0.02, 3.28, 22.87], [1.63, 2.89, 23.88], [1.42, 0.58, 24.26], [3.18, 10.2, 6.77], [0.0, 8.41, 6.51], [1.59, 7.79, 7.32], [1.59, 5.84, 7.39], [1.59, 10.35, 9.29], [1.59, 8.41, 9.24], [0.0, 7.79, 10.14], [3.18, 5.83, 10.15], [3.18, 10.37, 11.99], [3.18, 8.41, 11.99], [1.59, 7.77, 12.91], [1.59, 5.82, 12.91], [1.59, 10.37, 14.75], [1.59, 8.41, 14.75], [0.0, 7.77, 15.67], [0.0, 5.82, 15.67], [3.18, 10.37, 17.5], [3.18, 8.41, 17.5], [1.59, 7.77, 18.42], [1.59, 5.82, 18.42], [1.58, 10.4, 20.28], [1.63, 8.44, 20.25], [0.04, 7.82, 21.16], [0.0, 5.87, 21.14], [3.15, 10.42, 23.08], [0.15, 8.44, 23.02], [1.81, 7.73, 23.96], [1.6, 5.75, 23.9], [3.18, 15.38, 6.77], [0.0, 13.59, 6.51], [1.59, 12.97, 7.32], [1.59, 11.02, 7.39], [1.59, 15.53, 9.29], [1.59, 13.59, 9.24], [0.0, 12.97, 10.14], [3.18, 11.01, 10.15], [3.18, 15.55, 11.99], [3.18, 13.6, 11.99], [1.59, 12.96, 12.91], [1.59, 11.0, 12.91], [1.59, 15.55, 14.75], [1.59, 13.6, 14.75], [0.0, 12.96, 15.67], [0.0, 11.0, 15.67], [3.18, 15.55, 17.5], [3.18, 13.6, 17.5], [1.59, 12.96, 18.42], [1.59, 11.0, 18.42], [1.55, 15.55, 20.3], [1.55, 13.61, 20.24], [-0.04, 12.99, 21.16], [3.16, 11.02, 21.21], [3.04, 15.64, 23.17], [-0.09, 13.69, 22.94], [1.52, 13.12, 23.91], [1.54, 11.11, 23.96], [2.6, 3.71, 36.8], [1.0, 5.26, 35.45], [2.59, 3.71, 33.79], [1.0, 5.26, 32.25], [2.61, 3.72, 30.63], [0.99, 5.24, 29.1], [2.65, 3.7, 27.42], [1.25, 5.23, 25.91], [2.6, 0.6, 36.8], [1.0, 2.15, 35.45], [2.59, 0.6, 33.79], [1.0, 2.15, 32.25], [2.61, 0.6, 30.66], [1.04, 2.17, 29.15], [2.66, 0.57, 27.59], [1.17, 1.97, 26.1], [2.6, 13.04, 36.8], [1.0, 14.59, 35.45], [2.59, 13.04, 33.79], [1.0, 14.59, 32.25], [2.6, 13.04, 30.64], [1.03, 14.57, 29.13], [2.62, 13.04, 27.42], [1.2, 14.71, 26.0], [2.6, 9.93, 36.8], [1.0, 11.48, 35.45], [2.59, 9.93, 33.79], [1.0, 11.48, 32.25], [2.58, 9.93, 30.66], [0.99, 11.49, 29.12], [2.51, 9.96, 27.55], [1.18, 11.48, 25.98], [2.6, 6.82, 36.8], [1.0, 8.37, 35.45], [2.59, 6.82, 33.79], [1.0, 8.37, 32.25], [2.58, 6.81, 30.63], [0.97, 8.36, 29.14], [2.57, 6.78, 27.47], [0.7, 8.45, 26.14]], "largest_force_eV_per_A": 0.052}, "run_times": ["structure search with the learned potential PET-MAD and D3 (124 atoms): 286 s on 16 vCPUs (AMD EPYC).", "r²SCAN+rVV10 potentials and edges of a bulk crystal in our DFT code (4 atoms): 6 s on 16 vCPUs (Intel Xeon).", "HSE06 band edges of a bulk crystal in our DFT code (4 atoms): 9 s on 16 vCPUs (Intel Xeon).", "r²SCAN+rVV10 relaxation of a slab in our DFT code, 4 runs (40 to 124 atoms): 28 to 2,049 s each on 16 vCPUs (AMD EPYC, Intel Xeon).", "r²SCAN+rVV10 single point of a slab in our DFT code, 3 runs (40 to 124 atoms): 12 to 274 s each on 16 vCPUs (AMD EPYC, Intel Xeon)."]}